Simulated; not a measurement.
{"formula": "PbFeIO6", "space_group": "P312", "property": "magnetic ground state among collinear orders", "method": {"name": "r²SCAN", "program": "dft", "known_error": "On insulators without a U in our tests, it told rightly whether a magnet has a net moment or is an antiferromagnet in 124 of 135, missed measured ordered moments by 0.4 μB on average, and gave an order to 9 of 22 that really have none. Its competing phases and elements may have used any of our builds. Put on one zero, their energies agreed within 0.13 meV per atom in nine of ten, but about one magnetic run in fifty ended in another state."}, "notes": ["The moments are spins alone, and a site's is that within a sphere whose radius is about 0.4 of its atom's shortest bond.", "The values with spin–orbit coupling rest on a further run, with no atom moved and the spins started along c. All the others leave it out."], "caution": "Some of these results are doubtful; see the notes after them.", "values": {"magnetic_order": "antiferromagnetic", "kind_of_order_is_decided_in_this_method": true, "net_moment_μB_per_formula_unit": 0.0, "site_moments_μB": {"Fe": [3.91, -3.91], "O": [0.1, -0.1]}, "with_spin_orbit": {"sizes_of_spin_moments_μB": {"Fe": 3.91}}, "without_it_on_the_same_k_points": {"sizes_of_spin_moments_μB": {"Fe": 3.91}}, "list_of_orders": [{"order": "the ground state's order (spins opposed in 2/3 of the Fe–Fe pairs at 5.22 Å and half at 5.37 Å)", "energy_meV_per_magnetic_atom": -8.4}, {"order": "spins opposed in 2/3 of the Fe–Fe pairs at 5.22 Å and all at 5.37 Å", "energy_meV_per_magnetic_atom": -8.3}, {"order": "spins opposed in 2/3 of the Fe–Fe pairs at 5.22 Å and none at 5.37 Å", "energy_meV_per_magnetic_atom": -8.2}, {"order": "spins opposed in none of the Fe–Fe pairs at 5.22 Å and all at 5.37 Å", "energy_meV_per_magnetic_atom": -2.9}, {"order": "parallel spins", "energy_meV_per_magnetic_atom": 0}]}, "structure": {"cell": {"a": 5.225, "c": 5.367}, "sites": [["Pb", "1a", 0, 0, 0], ["Fe", "1d", "1/3", "2/3", 0.5], ["I", "1f", "2/3", "1/3", 0.5], ["O", "6l", 0.3889, 0.019, 0.7001]], "relaxed_in": "r²SCAN", "starting_structure": "a guess, made by putting other elements into another crystal's structure, and relaxing or resizing it with learned potentials"}, "ground_state": {"method": "r²SCAN", "program": "dft", "energy_above_hull_meV_per_atom": 0}, "notes_on_the_results": {"notes": ["By their coarse meshes of k-points, the list's energies can be several meV off.", "Spins are opposed in 2/3 of the Fe–Fe pairs at 5.22 Å and in half at 5.37 Å.", "This is the lowest state found from six collinear starts. The list's distances and energies, per Fe, are from rougher runs with fewer k-points, on the structure relaxed from parallel spins. With the full k-points, and relaxed only where that promised a gain, this state lies 8.4 meV per Fe below parallel spins. Relaxing this order promised next to no gain, so its structure is the one to which the parallel start relaxed. The list leaves out the state without moments, which lies at +1713.", "Without a U, the gap in r²SCAN of a compound with moments on an open d shell can be several times too narrow."]}}